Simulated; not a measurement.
{"material": "4H SiC(11-20) on I4/mmm Ba₄As₂O(001)", "family": "junctions of semiconductors and insulators", "design": {"substrate": "Ba4As2O", "film": "SiC 4H", "fit": 1}, "method": "One abrupt interface between two stoichiometric slabs in vacuum, at 0 K, with the film strained to the substrate. Indices are on the axes of each space group's standard setting. Each crystal was relaxed beforehand in r²SCAN+rVV10 in VASP. The learned potential PET-MAD ranked its faces and endings, and with D3 chose the arrangement, and but for magnetic metals and some other magnets set the film's thinning and inner displacements and each slab's far face, which DFT holds as they are. r²SCAN+rVV10 in our DFT code (PAW, 480 eV, dipole correction) relaxed up to 6 Å on each side of the interface, and the same atoms of each slab alone, for up to three pairs of endings. The values are those of the pair with the highest work of separation less the cost of its two cuts, which is the potential's less what the bare slabs gain in DFT. Band edges are those of the unstrained bulk crystals in HSE06, plus any spin–orbit shift from r²SCAN in VASP, lined up by the atoms' potentials in each slab's middle, and followed to the interface along any field there.", "check_against_measurements": {"summary": "The valence offsets were compared with published measurements on 103 pairs, whatever face was measured, and the conduction offsets on 40, many of them derived from measured gaps. They were 0.91 and 0.93 eV off (root mean square). Half of the valence offsets were within 0.38 eV, but 19 missed by over 1 eV, and the worst by 3.9 eV. Sorted afterwards, those with a face that is said to be made neutral by a partly filled plane, or with a warning of a field, did no better than predicting no change, and those with a gap of over 6 eV were about 1.2 eV off. The work and the dipole are unchecked. About a fifth of the library was added after this comparison: most of its magnets, ordered alloys and semimetals, every crystal of over 24 atoms, and those with Pr, Nd or a noble gas.", "properties": {"valence offset": {"bar": "missed, with a mean error in a change of 0.92 eV, against a bar of 0.35 and 1.76 for predicting no change", "least_change_taken_as_resolved": "0.95 eV"}, "conduction offset": {"bar": "missed, with a mean error in a change of 0.70 eV, against a bar of 0.35 and 1.42 for predicting no change", "least_change_taken_as_resolved": "0.95 eV"}}}, "known_limit": "Our DFT code often warns that a k-mesh, which is shifted off Γ, lacks the crystal's symmetry. For 107 bulk crystals with that warning, the HSE06 gaps were within 0.1 eV of VASP's. Its effect on the slabs is untested.", "warnings": ["Nothing tests how far the two crystals would react in time, or whether this interface could be grown. Other faces, endings or oxygen contents can give very different values."], "substrate": {"formula": "Ba4As2O", "space_group": "I4/mmm", "lattice_lengths_A": [5.136, 5.136, 17.242], "face": "(001)", "cells_in_the_ending": 1, "outer_planes_before_relaxing": "Ba, As at 0.7 Å", "on_the_relaxed_bare_face": "each element's outermost atom lies at a depth of 0.0 Å for Ba, 0.7 Å for As and 2.5 Å for O", "hse06_gap_eV": 1.13, "r2scan_rvv10_gap_without_spin_orbit_coupling_eV": 0.94, "spin_orbit_coupling_included": true, "bare_ionisation_energy_eV": 3.28, "bare_electron_affinity_eV": 2.14}, "film": {"formula": "SiC", "space_group": "P6_3mc (4H)", "lattice_lengths_A": [3.074, 3.074, 10.063], "face": "(11-20)", "cells_in_the_ending": 1, "outer_planes_before_relaxing": "Si₄C₄, Si₄C₄ at 1.5 Å", "on_the_relaxed_bare_face": "each element's outermost atom lies at a depth of 0.0 Å for C and 0.2 Å for Si", "note": "The lattice lengths are the unstrained crystal's, and the bare levels the strained film's.", "hse06_gap_eV": 3.14, "r2scan_rvv10_gap_without_spin_orbit_coupling_eV": 2.57, "spin_orbit_coupling_included": false, "bare_ionisation_energy_eV": 6.53, "bare_electron_affinity_eV": 3.39}, "fit": "1 cell of SiC(11-20) on 2 of Ba₄As₂O(001), with [1-100] along [010], in 52.8 Å² and 138 atoms; the film is strained by +2.1% and −3.5% in the plane and +0.8% along its normal", "values": {"valence_offset_eV": -0.8, "conduction_offset_eV": 1.2, "work_of_separation_J_per_m2": 1.37, "shortest_distance_across_A": 2.52, "interface_dipole_eV": 2.45, "alignment": "straddling (type I), with the lower conduction edge in Ba₄As₂O and the higher valence edge in Ba₄As₂O"}, "standard_errors": {}, "definitions": {"valence_offset_eV": "The film's valence edge less the substrate's.", "conduction_offset_eV": "The film's conduction edge less the substrate's.", "work_of_separation_J_per_m2": "The energy to part the interface into two relaxed slabs, with the film still strained.", "shortest_distance_across_A": "The shortest distance between an atom of the substrate and one of the film.", "interface_dipole_eV": "How far joining raises the film's levels against the substrate's, from where a common vacuum level puts them."}, "search": ["the learned potential PET-MAD, with D3's dispersion, relaxed 32 placings, and has a work of separation of 1.34 J/m² for this one", "Ba₄As₂O ends, before relaxing and in one cell of its face, in Ba, As at 0.7 Å", "SiC ends, before relaxing and in one cell of its face, in Si₄C₄, Si₄C₄ at 1.5 Å"], "other_endings": [], "bonding": "shortest distance across 2.52 Å (Si–As, the film's atom first); contacts within 1.17 times their covalent radii and 0.7 Å of both atoms' shortest: Si–As 3.8 per nm² at 2.52 Å, C–Ba 7.6 per nm² at 2.82–3.14 Å, Si–Ba 3.8 per nm² at 3.00 Å", "structure": {"cell_A": [[5.136, 0.0, 0.0], [0.0, 10.272, 0.0], [0.0, 0.0, 56.0]], "symbols": "Ba As Ba Ba O As Ba Ba As Ba Ba O As Ba Ba As Ba Ba O As Ba Ba As Ba Ba O As Ba Ba As Ba Ba O As Ba Ba As Ba Ba O As Ba Si Si Si Si C C C C Si Si Si Si C C C C Si Si Si Si C C C C Si Si Si Si C C C C Si Si Si Si C C C C Si Si Si Si C C C C Si Si Si Si C C C C Si Si Si Si C C C C Si Si Si Si C C C C Si Si Si Si C C C C Si Si Si Si C C C C Si Si Si Si C C C C", "substrate_atoms": 42, "positions_from_the_learned_potential_A": [[0.0, 0.01, 6.85], [2.56, 2.57, 7.58], [2.57, 0.0, 9.82], [5.13, 2.57, 9.83], [0.0, 0.0, 9.41], [2.57, 2.57, 12.32], [0.0, 0.0, 12.99], [2.57, 2.57, 15.58], [0.0, 0.0, 16.25], [0.0, 2.57, 18.6], [2.57, 0.0, 18.6], [2.57, 2.57, 18.6], [0.0, 0.0, 20.94], [2.57, 2.57, 21.61], [0.0, 0.0, 24.2], [2.57, 2.57, 24.88], [2.64, 10.24, 27.2], [0.04, 2.58, 27.17], [0.09, 0.02, 26.95], [2.97, 2.45, 29.57], [0.47, 0.27, 30.19], [0.0, 5.15, 6.85], [2.56, 7.7, 7.58], [2.57, 5.14, 9.82], [5.13, 7.71, 9.83], [0.0, 5.14, 9.41], [2.57, 7.7, 12.32], [0.0, 5.14, 12.99], [2.57, 7.7, 15.58], [0.0, 5.14, 16.25], [0.0, 7.7, 18.6], [2.57, 5.14, 18.6], [2.57, 7.7, 18.6], [0.0, 5.14, 20.94], [2.57, 7.7, 21.61], [0.0, 5.14, 24.2], [2.57, 7.7, 24.88], [2.5, 5.1, 27.2], [5.1, 7.72, 27.16], [5.05, 5.16, 26.96], [2.18, 7.59, 29.57], [4.67, 5.42, 30.19], [0.19, 7.03, 48.91], [4.95, 1.9, 48.91], [3.58, 4.49, 48.89], [1.56, 9.62, 48.89], [5.12, 5.3, 49.15], [0.02, 0.16, 49.15], [3.4, 2.74, 49.08], [1.73, 7.88, 49.08], [2.6, 7.18, 47.61], [2.54, 2.04, 47.61], [0.82, 4.61, 47.64], [4.31, 9.74, 47.64], [2.54, 5.28, 47.59], [2.6, 0.14, 47.59], [0.82, 2.7, 47.59], [4.31, 7.84, 47.59], [0.02, 7.17, 46.02], [5.11, 2.03, 46.02], [3.4, 4.6, 46.02], [1.74, 9.74, 46.01], [5.13, 5.26, 46.04], [0.0, 0.13, 46.04], [3.37, 2.69, 46.03], [1.76, 7.83, 46.03], [2.58, 7.17, 44.48], [2.55, 2.04, 44.48], [0.83, 4.61, 44.49], [4.31, 9.74, 44.49], [2.56, 5.27, 44.48], [2.57, 0.13, 44.48], [0.82, 2.69, 44.49], [4.32, 7.83, 44.49], [0.01, 7.17, 42.94], [5.12, 2.04, 42.94], [3.4, 4.61, 42.94], [1.73, 9.74, 42.94], [5.13, 5.27, 42.94], [5.14, 0.13, 42.94], [3.39, 2.69, 42.94], [1.75, 7.83, 42.94], [2.58, 7.17, 41.39], [2.56, 2.04, 41.39], [0.83, 4.61, 41.39], [4.3, 9.74, 41.39], [2.57, 5.27, 41.39], [2.57, 0.13, 41.39], [0.82, 2.69, 41.39], [4.31, 7.83, 41.39], [0.01, 7.17, 39.84], [5.12, 2.04, 39.84], [3.4, 4.61, 39.84], [1.73, 9.74, 39.84], [5.13, 5.27, 39.84], [5.14, 0.13, 39.84], [3.39, 2.69, 39.84], [1.75, 7.83, 39.84], [2.58, 7.17, 38.29], [2.56, 2.04, 38.29], [0.83, 4.61, 38.29], [4.3, 9.74, 38.29], [2.57, 5.27, 38.29], [2.57, 0.13, 38.29], [0.82, 2.69, 38.29], [4.31, 7.83, 38.29], [0.01, 7.17, 36.75], [5.12, 2.04, 36.75], [3.4, 4.6, 36.75], [1.73, 9.74, 36.75], [5.13, 5.27, 36.76], [0.0, 0.13, 36.76], [3.39, 2.69, 36.73], [1.75, 7.83, 36.73], [2.58, 7.18, 35.17], [2.55, 2.04, 35.17], [0.84, 4.6, 35.25], [4.29, 9.73, 35.25], [2.58, 5.27, 35.2], [2.56, 0.13, 35.2], [0.81, 2.69, 35.21], [4.32, 7.82, 35.21], [0.03, 7.18, 33.64], [5.11, 2.04, 33.64], [3.43, 4.62, 33.63], [1.71, 9.75, 33.63], [0.01, 5.27, 33.67], [5.12, 0.14, 33.67], [3.4, 2.71, 33.59], [1.74, 7.85, 33.59], [2.58, 7.16, 31.99], [2.56, 2.02, 31.99], [1.14, 4.4, 32.5], [4.0, 9.53, 32.5], [2.59, 5.31, 32.11], [2.54, 0.17, 32.11], [0.85, 2.7, 32.17], [4.29, 7.83, 32.16]], "relaxed_positions_A": [[0.0, 0.01, 6.85], [2.56, 2.57, 7.58], [2.57, 0.0, 9.82], [5.13, 2.57, 9.83], [0.0, 0.0, 9.41], [2.57, 2.57, 12.32], [0.0, 0.0, 12.99], [2.57, 2.57, 15.58], [0.0, 0.0, 16.25], [0.0, 2.57, 18.6], [2.57, 0.0, 18.6], [2.57, 2.57, 18.6], [0.0, 0.0, 20.94], [2.57, 2.57, 21.61], [0.0, 0.0, 24.2], [2.57, 2.57, 24.88], [2.64, 10.24, 27.18], [0.02, 2.59, 27.13], [0.09, 0.03, 26.92], [2.98, 2.48, 29.57], [0.49, 0.31, 30.17], [0.0, 5.15, 6.85], [2.56, 7.7, 7.58], [2.57, 5.14, 9.82], [5.13, 7.71, 9.83], [0.0, 5.14, 9.41], [2.57, 7.7, 12.32], [0.0, 5.14, 12.99], [2.57, 7.7, 15.58], [0.0, 5.14, 16.25], [0.0, 7.7, 18.6], [2.57, 5.14, 18.6], [2.57, 7.7, 18.6], [0.0, 5.14, 20.94], [2.57, 7.7, 21.61], [0.0, 5.14, 24.2], [2.57, 7.7, 24.88], [2.49, 5.11, 27.18], [5.11, 7.73, 27.13], [5.05, 5.17, 26.92], [2.16, 7.61, 29.57], [4.65, 5.45, 30.17], [0.19, 7.02, 48.92], [4.95, 1.89, 48.92], [3.58, 4.48, 48.91], [1.56, 9.62, 48.9], [5.12, 5.29, 49.17], [0.02, 0.15, 49.16], [3.41, 2.74, 49.09], [1.73, 7.87, 49.09], [2.6, 7.17, 47.63], [2.54, 2.04, 47.63], [0.82, 4.6, 47.65], [4.31, 9.74, 47.65], [2.54, 5.27, 47.61], [2.6, 0.14, 47.6], [0.82, 2.7, 47.6], [4.31, 7.83, 47.61], [0.02, 7.16, 46.03], [5.11, 2.03, 46.03], [3.4, 4.59, 46.03], [1.74, 9.73, 46.03], [5.13, 5.25, 46.06], [0.0, 0.12, 46.06], [3.38, 2.68, 46.04], [1.76, 7.82, 46.05], [2.58, 7.17, 44.5], [2.55, 2.03, 44.5], [0.83, 4.6, 44.5], [4.31, 9.73, 44.5], [2.56, 5.26, 44.5], [2.57, 0.12, 44.5], [0.82, 2.69, 44.5], [4.32, 7.82, 44.5], [0.01, 7.17, 42.95], [5.12, 2.03, 42.95], [3.4, 4.6, 42.95], [1.73, 9.73, 42.95], [5.14, 5.26, 42.95], [5.14, 0.12, 42.95], [3.39, 2.68, 42.95], [1.75, 7.82, 42.95], [2.58, 7.17, 41.4], [2.56, 2.03, 41.4], [0.83, 4.6, 41.4], [4.3, 9.73, 41.4], [2.57, 5.26, 41.4], [2.57, 0.12, 41.4], [0.82, 2.68, 41.4], [4.32, 7.82, 41.4], [0.01, 7.17, 39.86], [5.12, 2.03, 39.86], [3.4, 4.6, 39.85], [1.73, 9.73, 39.85], [5.14, 5.26, 39.86], [5.14, 0.12, 39.85], [3.39, 2.68, 39.85], [1.75, 7.82, 39.86], [2.58, 7.17, 38.31], [2.56, 2.03, 38.31], [0.83, 4.6, 38.31], [4.3, 9.73, 38.31], [2.57, 5.26, 38.31], [2.57, 0.12, 38.31], [0.82, 2.68, 38.31], [4.32, 7.82, 38.31], [0.01, 7.17, 36.76], [5.12, 2.03, 36.76], [3.4, 4.6, 36.76], [1.73, 9.74, 36.76], [5.13, 5.26, 36.77], [0.0, 0.12, 36.77], [3.39, 2.68, 36.74], [1.75, 7.82, 36.74], [2.58, 7.17, 35.18], [2.55, 2.03, 35.18], [0.85, 4.59, 35.25], [4.29, 9.73, 35.25], [2.58, 5.26, 35.2], [2.56, 0.12, 35.2], [0.81, 2.68, 35.22], [4.32, 7.82, 35.22], [0.02, 7.18, 33.64], [5.12, 2.05, 33.64], [3.42, 4.61, 33.62], [1.71, 9.74, 33.63], [0.01, 5.27, 33.67], [5.13, 0.14, 33.67], [3.4, 2.7, 33.6], [1.74, 7.84, 33.6], [2.58, 7.16, 32.01], [2.55, 2.02, 32.01], [1.11, 4.41, 32.48], [4.02, 9.55, 32.48], [2.59, 5.3, 32.09], [2.54, 0.17, 32.09], [0.85, 2.7, 32.17], [4.28, 7.84, 32.17]], "largest_force_eV_per_A": 0.019}, "run_times": ["structure search with the learned potential PET-MAD and D3 (138 atoms): 444 s on 16 vCPUs (AMD EPYC).", "r²SCAN+rVV10 potentials and edges of a bulk crystal in our DFT code, 2 runs (7 to 8 atoms): 6 to 9 s each on 16 vCPUs (AMD EPYC).", "HSE06 band edges of a bulk crystal in our DFT code, 2 runs (7 to 8 atoms): 6 to 10 s each on 16 vCPUs (AMD EPYC).", "r²SCAN+rVV10 relaxation of a slab in our DFT code, 3 runs (42 to 138 atoms): 78 to 688 s each on 16 vCPUs (Intel Xeon).", "r²SCAN+rVV10 single point of a slab in our DFT code, 3 runs (42 to 138 atoms): 26 to 168 s each on 16 vCPUs (Intel Xeon)."]}